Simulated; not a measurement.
{"formula": "ZrSb(PO4)3", "space_group": "R3c", "property": "effective masses", "method": {"name": "r²SCAN without spin–orbit coupling or phonons, as the bare bands' conductivity masses, averaged over each edge's carriers at 300 K", "program": "The DFT code and BoltzTraP2 26.3.1", "known_error": "We have no test on bands as narrow as its holes', whose masses depend strongly on the functional, and whose real carriers often hop as small polarons, while in our tests the electrons' masses of 12 semiconductors were 8% off HSE06's."}, "notes": ["A carrier's mass is the harmonic mean over directions.", "The distance to the next band is the least at one k-point, among the states within 0.1 eV of the edge.", "The remaining notes are on the crystal's structure and ground state.", "The gap in r²SCAN is typically 20 to 30% too narrow, by our tests."], "values": {"electron_mass_mₑ": 0.52, "electron_masses_by_direction_mₑ": {"in the ab plane": 0.53, "along c": 0.5}, "electron_density_of_states_mass_mₑ": 0.51, "effective_density_of_conduction_states_at_300_K_per_cm3": 9.2e+18, "conduction_bottom_at": "Γ", "distance_to_the_next_conduction_band_eV": 2.08, "hole_mass_mₑ": 7.1, "hole_masses_by_direction_mₑ": {"in the ab plane": 8.8, "along c": 5.2}, "hole_density_of_states_mass_mₑ": 11, "effective_density_of_valence_states_at_300_K_per_cm3": 8.8e+20, "valence_top_at": "Γ", "distance_to_the_next_valence_band_eV": 0.0}, "structure": {"cell": {"a": 8.722, "c": 22.303}, "sites": [["Zr", "6a", 0, 0, 0.0009], ["Sb", "6a", 0, 0, 0.2173], ["P", "18b", 0.0627, 0.3733, 0.2795], ["O", "18b", 0.0122, 0.1914, 0.5583], ["O", "18b", 0.0592, 0.1956, 0.2725], ["O", "18b", 0.1318, 0.4555, 0.6232], ["O", "18b", 0.1815, 0.4547, 0.336]], "relaxed_in": "r²SCAN", "starting_structure": "a guess, made by putting other elements into another crystal's structure, and relaxing or resizing it with learned potentials"}, "ground_state": {"method": "r²SCAN", "program": "dft", "energy_above_hull_meV_per_atom": 3, "magnetic_order": "none"}, "run_times": {"this_property": ["r²SCAN single point with band energies, 5 runs (34 atoms, 25 k-points): from 17 s (bands at 19 k-points) to 2.1 min (bands at 320 k-points) on 16 vCPUs (AMD EPYC), summing to 6.6 min.", "r²SCAN single point with band energies (34 atoms, 25 k-points, bands at 3 k-points): 33 s on 4 vCPUs (AMD EPYC).", "BoltzTraP2, band interpolation and Boltzmann transport (34 atoms, 8 bands, 295 irreducible k-points): 9 s on 4 vCPUs (AMD EPYC).", "Together these used 1.8 vCPU-hours."]}}